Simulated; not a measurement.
{"formula": "Y2AgSi3", "space_group": "Imm2", "property": "plasma frequency and Fermi velocity", "method": {"name": "r²SCAN", "program": "The DFT code and BoltzTraP2 26.3.1", "known_error": "In our tests on 28 metals, its plasma frequencies missed the measured ones by 13% in the median and were mostly too high, most of all in the magnets Fe and FeSn, at 1.7 and 2.6 times the measured."}, "notes": ["BoltzTraP2 interpolated the bands from 278 irreducible k-points. The sums over the Fermi surface are at 300 K, without spin–orbit coupling. The plasma frequency is Drude's, unscreened. All electrons are taken to have one mean free path λ, which isn't calculated. Correlations that make electrons heavier are left out."], "structure": {"cell": {"a": 3.969, "b": 4.203, "c": 14.296}, "sites": [["Y", "2a", 0, 0, 0], ["Y", "2b", 0, 0.5, 0.2679], ["Ag", "2a", 0, 0, 0.5958], ["Si", "2a", 0, 0, 0.4277], ["Si", "2b", 0, 0.5, 0.6784], ["Si", "2b", 0, 0.5, 0.8392]], "relaxed_in": "r²SCAN", "starting_structure": "a guess, made by putting other elements into another crystal's structure, and relaxing or resizing it with learned potentials"}, "values": {"plasma_frequency_eV": 3.76, "rms_fermi_velocity_1e5_m_per_s": 5.91, "resistivity_times_mean_free_path_1e-16_ohm_m2": 21.7, "lowest_plasma_frequency_eV": 3.0, "highest_plasma_frequency_eV": 4.4, "resistivity_times_mean_free_path_along_best_axis_1e-16_ohm_m2": 15.6, "resistivity_times_mean_free_path_along_worst_axis_1e-16_ohm_m2": 33.6}, "ground_state": {"method": "r²SCAN", "program": "dft", "energy_above_hull_meV_per_atom": 0, "magnetic_order": "none"}, "notes_on_the_results": {"notes": ["The plasma frequency is 4.40 eV along a, 3.73 along b and 3.00 along c, with a root mean square of 3.76. On their own k-mesh, these sums have 0.31 states per eV and atom at the Fermi level.", "The resistivity times λ is 15.6 × 10⁻¹⁶ Ω m² along a, 22.5 along b and 33.6 along c, with a harmonic mean of 21.7."]}, "run_times": {"this_property": ["r²SCAN single point with band energies (6 atoms, 392 k-points, bands at 130 k-points): 21 s on 4 vCPUs (AMD EPYC).", "r²SCAN single point with band energies, 2 runs (6 atoms, 392 k-points): 11 s (bands at 320 k-points) and 14 s (bands at 278 k-points) on 16 vCPUs (AMD EPYC).", "BoltzTraP2, band interpolation and Boltzmann transport, 2 runs (6 atoms, 3 bands): 6 s (130 irreducible k-points) and 6 s (278 irreducible k-points) on 4 vCPUs (AMD EPYC).", "Together these used 8.9 vCPU-minutes."]}}